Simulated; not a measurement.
{"formula": "YAgO3", "space_group": "Pbcm", "property": "phonon spectrum", "method": {"name": "harmonic phonons by finite displacements in r²SCAN", "program": "The DFT code for the forces and phonopy 4.13 for the interpolation, with our own scripts for the force constants and sums", "known_error": "In our tests of r²SCAN on insulators without moments, the highest optical frequency at Γ, without any longitudinal shift, was typically 1.3% from the measured one (91 crystals) and the entropy at 298 K 1.2% (62), with nine in ten within about 6 and 4%, but one soft polar mode was 30% too low."}, "notes": ["The force constants are from frozen waves at 8 distinct wavevectors, on a superlattice that is at least 7 Å across.", "The LO–TO splitting is from Born charges and ε∞ found by perturbation theory with r²SCAN.", "The optical frequencies at Γ are without the shift of the longitudinal modes.", "The sums over the modes are given whether or not the crystal survives to each temperature, and leave out anharmonicity and thermal expansion.", "An instability between the calculated wavevectors could be missed, as could a weak one to a uniform strain.", "The Debye temperature is that of a Debye spectrum with the same mean frequency, and can lie far from the usual one, which rests on the sound waves.", "The dispersion's lines are in the reciprocal axes of the conventional cell, and run from Γ up to the wave that doubles the primitive cell. A point with * is interpolated, which is least sure for the lowest branches, and can make a real mode imaginary. At ζ = 0 the longitudinal modes have their shift for that direction. On a superlattice under 10 Å across, a low mode with * can be off by half or more, as one was in our test of HfVGe.", "Wavevectors q are in the reciprocal axes of the conventional cell.", "The remaining notes are on the crystal's structure and ground state.", "In our tests on oxides and fluorides of Cu or Ag that is beyond divalent, the gap in r²SCAN was typically 45 to 65% narrower than HSE06's, which may itself be too wide."], "caution": "Some of these results are doubtful; see the notes after them.", "values": {"has_imaginary_modes": null, "highest_frequency_cm-1": 686, "optical_frequencies_at_gamma_cm-1": [60, 71, 73, 82, 87, 94, 108, 114, 122, 133, 134, 138, 139, 145, 153, 165, 167, 198, 202, 209, 215, 215, 219, 267, 289, 305, 309, 311, 314, 322, 324, 335, 342, 383, 386, 389, 399, 411, 412, 428, 433, 442, 449, 479, 495, 546, 564, 579, 600, 613, 621, 625, 628, 644, 656, 657, 682], "highest_longitudinal_frequency_at_gamma_cm-1": 686, "frequencies_at_zone_boundary_cm-1": {"q = (1/2, 0, 0)": [19, 68, 82, 92, 97, 107, 124, 128, 129, 132, 132, 140, 144, 144, 144, 149, 160, 163, 173, 177, 185, 203, 217, 228, 236, 245, 260, 261, 276, 294, 317, 320, 321, 324, 330, 342, 376, 382, 387, 388, 428, 430, 430, 442, 466, 467, 500, 500, 536, 556, 588, 597, 608, 614, 623, 631, 634, 641, 656, 672], "q = (0, 1/2, 0)": [37, 37, 44, 44, 66, 66, 76, 76, 108, 108, 113, 113, 132, 132, 138, 138, 152, 152, 184, 184, 209, 209, 213, 213, 215, 215, 275, 275, 303, 303, 319, 319, 337, 337, 337, 337, 384, 384, 392, 392, 412, 412, 438, 438, 456, 456, 489, 489, 553, 553, 591, 591, 618, 618, 630, 630, 657, 657, 681, 681], "q = (1/2, 1/2, 0)": [64, 64, 78, 78, 105, 105, 118, 118, 133, 133, 138, 138, 145, 145, 151, 151, 162, 162, 171, 171, 191, 191, 227, 227, 236, 236, 261, 261, 297, 297, 300, 300, 329, 329, 338, 338, 380, 380, 388, 388, 429, 429, 434, 434, 469, 469, 500, 500, 545, 545, 598, 598, 611, 611, 620, 620, 638, 638, 667, 667], "q = (0, 0, 1/2)": [77, 77, 91, 91, 108, 108, 110, 110, 122, 122, 123, 123, 150, 150, 155, 155, 184, 184, 185, 185, 193, 193, 216, 216, 236, 236, 265, 265, 296, 296, 301, 301, 349, 349, 352, 352, 375, 375, 385, 385, 396, 396, 402, 402, 459, 459, 460, 460, 585, 585, 595, 595, 612, 612, 625, 625, 654, 654, 675, 675], "q = (0, 1/2, 1/2)": [86, 86, 86, 86, 105, 105, 105, 105, 124, 124, 124, 124, 151, 151, 151, 151, 185, 185, 185, 185, 204, 204, 204, 204, 253, 253, 253, 253, 298, 298, 298, 298, 350, 350, 350, 350, 380, 380, 380, 380, 399, 399, 399, 399, 459, 459, 459, 459, 590, 590, 590, 590, 618, 618, 618, 618, 665, 665, 665, 665], "q = (1/2, 0, 1/2)": [91, 91, 94, 94, 104, 104, 109, 109, 136, 136, 151, 151, 165, 165, 166, 166, 172, 172, 179, 179, 216, 216, 225, 225, 226, 226, 239, 239, 296, 296, 298, 298, 336, 336, 337, 337, 380, 380, 384, 384, 433, 433, 445, 445, 469, 469, 475, 475, 567, 567, 582, 582, 615, 615, 621, 621, 640, 640, 642, 642], "q = (1/2, 1/2, 1/2)": [94, 94, 94, 94, 105, 105, 105, 105, 144, 144, 144, 144, 165, 165, 165, 165, 176, 176, 176, 176, 225, 225, 225, 225, 229, 229, 229, 229, 297, 297, 297, 297, 337, 337, 337, 337, 381, 381, 381, 381, 439, 439, 439, 439, 472, 472, 472, 472, 574, 574, 574, 574, 619, 619, 619, 619, 641, 641, 641, 641]}, "dispersion_cm-1": {"(ζ, 0, 0)": {"ζ = 0": [0, 0, 0, 60, 71, 73, 82, 87, 94, 108, 115, 122, 133, 134, 138, 145, 149, 153, 165, 167, 198, 202, 209, 215, 219, 219, 267, 289, 305, 309, 311, 314, 324, 335, 342, 383, 386, 389, 399, 411, 412, 421, 428, 433, 442, 463, 479, 500, 546, 564, 579, 600, 613, 621, 625, 628, 644, 657, 679, 682], "ζ = 1/4*": [24, 64, 67, 67, 93, 95, 96, 98, 115, 123, 124, 125, 133, 140, 141, 150, 169, 177, 186, 192, 195, 203, 203, 203, 212, 215, 265, 273, 291, 300, 312, 316, 321, 340, 346, 354, 379, 384, 386, 394, 430, 436, 438, 440, 450, 463, 492, 498, 539, 558, 585, 605, 610, 616, 619, 628, 643, 644, 669, 676], "ζ = 1/2": [19, 68, 82, 92, 97, 107, 124, 128, 129, 132, 132, 140, 144, 144, 144, 149, 160, 163, 173, 177, 185, 203, 217, 228, 236, 245, 260, 261, 276, 294, 317, 320, 321, 324, 330, 342, 376, 382, 387, 388, 428, 430, 430, 442, 466, 467, 500, 500, 536, 556, 588, 597, 608, 614, 623, 631, 634, 641, 656, 672]}, "(0, ζ, 0)": {"ζ = 0": [0, 0, 0, 60, 71, 75, 82, 87, 94, 108, 114, 122, 134, 135, 138, 139, 145, 153, 167, 198, 202, 209, 209, 215, 215, 219, 267, 289, 309, 311, 314, 317, 322, 335, 338, 342, 383, 386, 389, 399, 411, 412, 433, 442, 449, 467, 479, 495, 546, 564, 579, 600, 613, 621, 628, 631, 656, 657, 680, 682], "ζ = 1/4*": [19, 22, 33, 53, 64, 71, 80, 92, 95, 102, 118, 118, 133, 133, 136, 139, 149, 153, 172, 194, 205, 209, 211, 214, 215, 218, 269, 285, 302, 307, 318, 321, 327, 336, 338, 341, 383, 386, 389, 396, 412, 412, 435, 441, 451, 462, 483, 493, 548, 560, 584, 597, 615, 620, 629, 631, 656, 657, 680, 682], "ζ = 1/2": [37, 37, 44, 44, 66, 66, 76, 76, 108, 108, 113, 113, 132, 132, 138, 138, 152, 152, 184, 184, 209, 209, 213, 213, 215, 215, 275, 275, 303, 303, 319, 319, 337, 337, 337, 337, 384, 384, 392, 392, 412, 412, 438, 438, 456, 456, 489, 489, 553, 553, 591, 591, 618, 618, 630, 630, 657, 657, 681, 681]}, "(0, 0, ζ)": {"ζ = 0": [0, 0, 0, 60, 71, 73, 87, 88, 94, 108, 114, 122, 133, 134, 138, 139, 145, 153, 165, 167, 198, 202, 209, 215, 215, 248, 267, 289, 305, 309, 314, 322, 324, 324, 335, 342, 383, 386, 389, 399, 411, 412, 428, 433, 442, 449, 479, 495, 564, 577, 579, 600, 621, 625, 628, 644, 656, 657, 682, 686], "ζ = 1/4*": [42, 43, 91, 93, 94, 97, 103, 108, 108, 116, 132, 134, 134, 140, 143, 148, 149, 153, 162, 170, 181, 182, 214, 229, 238, 254, 260, 294, 297, 297, 305, 310, 326, 338, 345, 345, 377, 381, 390, 401, 404, 405, 412, 423, 446, 451, 469, 475, 564, 586, 587, 595, 625, 629, 639, 640, 644, 652, 666, 685], "ζ = 1/2": [77, 77, 91, 91, 108, 108, 110, 110, 122, 122, 123, 123, 150, 150, 155, 155, 184, 184, 185, 185, 193, 193, 216, 216, 236, 236, 265, 265, 296, 296, 301, 301, 349, 349, 352, 352, 375, 375, 385, 385, 396, 396, 402, 402, 459, 459, 460, 460, 585, 585, 595, 595, 612, 612, 625, 625, 654, 654, 675, 675]}}, "density_of_states": {"bin_width_cm-1": 40, "percent_of_modes": [0, 3, 11, 12, 9, 8, 4, 7, 7, 7, 6, 6, 2, 2, 5, 8, 6, 0]}, "mean_frequency_cm-1": 324, "mean_frequency_by_element_cm-1": {"Ag": 207, "Y": 163, "O": 417}, "debye_temperature_of_the_mean_frequency_K": 621, "widest_gap_cm-1": 35, "branch_groups": [{"branches": 48, "range_cm-1": [0, 501], "kinetic_energy_percent": {"O": 52, "Y": 25, "Ag": 23}}, {"branches": 12, "range_cm-1": [536, 686], "kinetic_energy_percent": {"O": 91}}], "zero_point_energy_meV_per_atom": 60.2, "vibrational_free_energy_meV_per_atom": {"50 K": 60, "100 K": 58, "200 K": 48, "298 K": 29, "600 K": -65, "1000 K": -245}, "vibrational_entropy_J_per_K_mol_atoms": {"50 K": 1.5, "100 K": 5.7, "200 K": 14.4, "298 K": 21.7, "600 K": 37.0, "1000 K": 49.2}, "isochoric_heat_capacity_J_per_K_mol_atoms": {"50 K": 3.5, "100 K": 9.0, "200 K": 16.2, "298 K": 19.8, "600 K": 23.4, "1000 K": 24.4}, "isochoric_specific_heat_at_298_K_J_per_g_K": 0.405, "mean_on_site_force_constant_N_per_m": {"Ag": 429, "Y": 162, "O": 188}, "rms_displacement_along_one_axis_at_298_K_Å": null, "rms_displacement_along_one_axis_at_0_K_Å": null, "rms_displacement_by_axis_at_298_K_Å": null}, "structure": {"cell": {"a": 3.755, "b": 12.71, "c": 5.528}, "sites": [["Y", "4d", 0.2403, 0.0769, 0.25], ["Ag", "4d", 0.434, 0.8282, 0.25], ["O", "4c", 0.2935, 0.25, 0], ["O", "8e", 0.2444, 0.576, 0.5007]], "relaxed_in": "r²SCAN", "starting_structure": "a guess, made by putting other elements into a known structure and scaling its cell"}, "ground_state": {"method": "r²SCAN", "program": "dft", "energy_above_hull_meV_per_atom": 29, "magnetic_order": "none"}, "notes_on_the_results": {"notes": ["The zone's boundary is listed only where a wave doubles the cell. The softest mode there has 66% of its kinetic energy on O and 34% on Ag. O moves furthest.", "A mode at Γ or on the zone's boundary is too soft, beside the calculation's noise, to be sure of its frequency or that it's real, so the displacements are unsettled and may be far off, and the sums at 50 to 200 K are less sure than the rest."]}, "run_times": {"this_property": ["r²SCAN single point (20 atoms, 96 k-points): 20 s on 4 vCPUs (AMD EPYC).", "r²SCAN single point, 77 runs: from 12 s (20 atoms, 96 k-points) to 42 s (40 atoms, 48 k-points) on 16 vCPUs, summing to 39 min.", "r²SCAN DFPT permittivity and Born charges with their ground state (20 atoms, 64 k-points, further k-points of its own for the field's response): 28 s on 16 vCPUs (AMD EPYC).", "phonopy, phonon spectrum and thermal properties from given force constants (20 atoms): 7 s on 4 vCPUs (AMD EPYC).", "phonopy, phonon density of states from given force constants (20 atoms): 4 s on 4 vCPUs (AMD EPYC).", "phonopy, phonon dispersion from given force constants (20 atoms): 2 s on 4 vCPUs (AMD EPYC).", "Together these used 10 vCPU-hours."]}}